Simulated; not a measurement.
{"reaction": "Sc(OH)Cl2 + H2O → Sc(OH)2Cl + HCl", "what": "Protolysis in the gas: the OH of H2O takes the place of Cl on Sc, and that leaves with its H.", "about": "One reaction of two uncharged molecules in the gas. The first is a precursor for atomic layer or chemical vapour deposition, a fragment of one or the product of its earlier exchanges, and the other a co-reactant, etchant, by-product or radical that it may meet. Such reactions run where doses overlap, and are only analogues of those on a surface. The reaction was listed by rule, so the same pair may react faster in another way, and its molecules may never have been made. Each is taken as a monomer, though some, such as BH3 and many of Al's, dimerise. Formulas show which atoms are joined, and no multiple bonds.", "method": {"program": "PySCF 2.15.1, in Gaussian basis sets with density fitting. Elements beyond Kr have scalar-relativistic core potentials, and lighter ones no relativity.", "search": "The learned potential OrbMol-v2 searched each molecule's shapes, conformers and spins. It sought the path from random guesses with the bonds half made, and by drawing the free molecules together, and followed each saddle down on both sides. Isomers of one complex are taken to interconvert freely.", "structures": "The lowest few forms of each molecule and the lowest path's saddles were relaxed in ωB97X-D3(BJ), in def2-TZVP with def2-SVP on C and H. So were that path's intermediates, and the reactants' complex and the deepest one where the potential binds them by over 34 kJ/mol, in one whole spin. That functional also gave the harmonic vibrations (by finite differences), the dipoles, the Mayer bond orders and the Hirshfeld charges, whose free atoms are spherical, spin-restricted Hartree–Fock ones.", "energies": "Single points on those structures in def2-TZVPD, with no counterpoise correction. ωB97M-V is the main method, and each molecule has the spin that is lowest in it. Open shells are unrestricted, and so is a singlet saddle, pair's complex or molecule with a partly filled d shell, where ωB97X-D3(BJ) finds that lower. Those states were tested for stability only in that functional, from which the others start. The d⁰ molecules of Cr, Ru and Os were tested too, unless a doubt says otherwise, but are taken as open shells only where all four functionals prefer that by 8 kJ/mol or more, since exact exchange favours it. Other singlet molecules are restricted and untested. r²SCAN has no exact exchange, and usually puts barriers too low. Spin–orbit coupling is left out, but for the levels of free O, OH and halogen atoms, which are from separate first-order PBE0 runs in our DFT code.", "CCSD(T)": "On restricted Hartree–Fock orbitals with a frozen core, in def2-TZVPP, plus MP2's change on going to def2-QZVPP. It isn't extrapolated to a complete basis. Transition metals' outer s and p shells, and the d shells of Ga to Br and In to I, are correlated in these valence bases with no counterpoise correction, which overbinds their saddles and complexes (by up to 26 kJ/mol, or 39%, in a few tests in MP2).", "thermal_terms": "Ideal gases at 1 bar, of rigid rotors with unscaled harmonic vibrations, each in one conformer. The entropy of modes under about 100 cm⁻¹ is damped by Grimme's formula. All the methods share these terms.", "rates": "Transition-state theory from the free reactants over each saddle, with Eckart's tunnelling. That is in series with their meeting, as hard spheres 5 Å across, and with the products' parting, by detailed balance with such a meeting (or for a single product, with its falling apart at kT/h). They're forward rates, in the limit of high pressure, with any complex in a steady state. An error of 10 kJ/mol changes one eightfold at 300 °C. The shared entropies' error can be tenfold too, and isn't in the spread."}, "known_errors": ["Against measurements on small molecules, ωB97M-V missed three of our five marks. Its reaction enthalpies are off by 7 kJ/mol on average (8%) in 27 cases with no transition metal, which passed, and by 20 (24%) in 14 with one, which missed. Its 16 rates of abstraction are off threefold on average, which passed. Its 12 other rates are off twentyfold, and their changes between like cases by 106%, which missed. The worst are its only two of transition metals: Ti(NMe2)4 with NH3 is ten million times too slow, for no known reason, and Fe(CO)4 with H2, which changes spin, 20,000 times too fast. Its 20 activation energies are off by 7 kJ/mol (42%), which missed. In that order CCSD(T), which lacks that Ti case, is off by 6%, 16%, elevenfold, eightfold and 21%. Four more cases have no calculated rate. Nearly all the rates are of silanes and germanes, and none is of Mo, W, Ru, Rh or Ir, nor of an exchange between centres, a silylation, an addition to an oxo or a transfer of O.", "In 47 random cases with a rate, most of them small, a separate search from other random starts gave one over ten times higher in 1 (2%), by 300,000 times, and over ten times lower in 2.", "DFT refines only the potential's lowest saddle for a stage, unless that fails. "], "molecules": {"Sc(OH)Cl2": {"spin": "singlet", "reacting_bonds": ["Sc–Cl 2.30 Å, order 1.01"], "charges_e": ["Sc +0.76"], "dipole_D": 3.18, "symmetry_number": 2}, "H2O": {"spin": "singlet", "reacting_bonds": ["H–O 0.96 Å, order 1.00"], "dipole_D": 2.05, "symmetry_number": 2}, "Sc(OH)2Cl": {"spin": "singlet", "reacting_bonds": ["Sc–O 1.85 Å, order 0.97"], "charges_e": ["Sc +0.81"], "dipole_D": 3.71, "symmetry_number": 2}, "HCl": {"spin": "singlet", "reacting_bonds": ["H–Cl 1.28 Å, order 0.99"], "dipole_D": 1.26, "symmetry_number": 1}}, "reaction_enthalpy_at_298_K_kJ_mol": {"ωB97M-V": 33.6, "PW6B95-D3(BJ)": 36.7, "PBE0-D3(BJ)": 39.7, "r²SCAN-D4": 37.7, "CCSD(T)": 33.8, "range": "6.1 kJ/mol, 17% of their mean size", "signs": "agree"}, "of_which_zero_point_kJ_mol": -8.6, "reaction_entropy_at_298_K_J_mol_K": 0.3, "ωB97M-V_reaction_free_energy_at_1_bar_kJ_mol": {"100 °C": 33.3, "200 °C": 32.8, "300 °C": 32.1, "400 °C": 31.2}, "paths": [{"whole_spin": "singlet", "tries": 72, "path": "The lowest found. A lower one may exist.", "stages": [{"no_barrier": "On the potential the free products can fall together into the reactants' complex with no barrier. ωB97X-D3(BJ) single points at 20 places on that approach, from +0 to -169 kJ/mol over those molecules in their lowest spins, show none over 4 kJ/mol, though one between two of them wouldn't show, and that functional and basis tend to bind more than ωB97M-V does."}], "lowest_complexes_found": [{"what": "the reactants' complex", "enthalpy_over_the_free_reactants_at_298_K_kJ_mol": {"ωB97M-V": -111.3, "PW6B95-D3(BJ)": -105.7, "PBE0-D3(BJ)": -108.4, "r²SCAN-D4": -111.1, "range": "5.6 kJ/mol, 5% of their mean size", "signs": "agree"}, "entropy_at_298_K_J_mol_K": -131.8, "parting": ["Sc–Cl 2.33 Å, order 0.94", "H–O 0.97 Å, order 0.94"], "forming": ["Sc–O 2.21 Å, order 0.35", "H–Cl 2.96 Å, order 0.00"], "charge_on_the_first_reactants_atoms_e": -0.26}]}], "rates": {"no_saddle": "The methods enter only by the reaction's free energy, so their agreement says nothing of the rate's error.", "°C": [100, 200, 300, 400], "log10_rate_constant_cm3_per_molecule_and_s": {"ωB97M-V": [-14.0, -12.9, -12.2, -11.7], "PW6B95-D3(BJ)": [-14.5, -13.3, -12.5, -11.9], "PBE0-D3(BJ)": [-14.9, -13.6, -12.8, -12.1], "r²SCAN-D4": [-14.6, -13.4, -12.6, -12.0], "CCSD(T)": [-14.1, -13.0, -12.2, -11.7], "range": [0.9, 0.7, 0.6, 0.4]}, "ωB97M-V_log10_chance_per_collision": [-4.8, -3.7, -3.0, -2.5], "ωB97M-V_limited_at_300_°C_by": "the products' parting, so this is only a ceiling, and the need to line up can make the real rate far lower"}, "doubts": ["Some of these results are doubtful; see the notes after them."], "notes_on_the_results": {"doubts": ["At 100 °C and 1 bar a complex's free energy in ωB97M-V is 62 kJ/mol under both the free reactants' and the products'. So once collisions have cooled it the pair can be held there, and the products may come far more slowly than this rate, which counts only free reactants."]}, "run_times": ["search over shapes, conformers and spins, with the learned potential OrbMol-v2, 4 runs (2 to 6 atoms): 10 to 39 s each on 4 vCPUs (AMD EPYC, Intel Xeon).", "ωB97X-D3(BJ) relaxations and vibrations, and single points in four functionals, in PySCF, 2 runs (5 to 6 atoms): 70 to 75 s each on 8 vCPUs (AMD EPYC).", "ωB97X-D3(BJ) relaxations and vibrations, and single points in four functionals, in PySCF, 2 runs (2 to 3 atoms): 8 to 18 s each on 4 vCPUs (AMD EPYC).", "search for a reaction's path, with the learned potential OrbMol-v2 (8 atoms): 231 s on 16 vCPUs (AMD EPYC).", "ωB97X-D3(BJ) single points along a path, in PySCF (8 atoms): 177 s on 8 vCPUs (Intel Xeon).", "ωB97X-D3(BJ) relaxation of a complex, its vibrations, and single points in four functionals, in PySCF (8 atoms): 424 s on 8 vCPUs (AMD EPYC).", "CCSD(T) in a triple-zeta basis, and MP2 in that and a quadruple-zeta one, in PySCF, 2 runs (5 to 6 atoms): 158 to 165 s each on 8 vCPUs (AMD EPYC).", "CCSD(T) in a triple-zeta basis, and MP2 in that and a quadruple-zeta one, in PySCF, 2 runs (2 to 3 atoms): 4 to 5 s each on 4 vCPUs (AMD EPYC)."]}